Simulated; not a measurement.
{"series": "Paramagnetic defects on a site of Hf in polar orthorhombic HfO₂, at the charge +2", "what_changes": "what is there (a small v is a vacancy)", "about": "These values are gathered from the members' own records, and the series may have further members that aren't given here. A pair of members is compared in the methods that have both. The methods disagree on it if two put it in opposite orders, each by more than any stated margin, and it's otherwise too close to tell if one is within that margin. Signs are counted likewise. A percentage is null where the mean size is within the margin. Agreement between methods doesn't show that they're right.", "quantities": [{"quantity": "the principal hyperfine coupling of ¹⁷⁷Hf, for the shell and along the axis where it's largest in HSE06, in MHz", "methods_and_checks": ["These are calculated by DFT in VASP, in HSE06, a dielectric-dependent PBE0, r²SCAN and PBEsol, all at HSE06's static structure, with no spin–orbit coupling. Even in the hybrids, a small isotropic part can be off by tens of per cent or more for that reason, as each record's tests on radicals show. Each cell has one k-point. For the same spin density a coupling goes as 1/S. Against measured couplings, HSE06's median error in size was 7% for nuclei other than transition-metal guests' own, which passed our check, and 39% for those, which missed it: d³ and d⁵ ions were too small, and the d⁷ and d⁸ ions of Co, Ni and Cu too large."], "members": [{"member": "La_Hf, S = 3/2", "note": "another state is close; its own record has a further note; perhaps not the lowest state", "HSE06": -10.9, "DD-PBE0": -10.5, "r²SCAN": -10.3, "PBEsol": -8.33}, {"member": "Ti_Hf, S = 1", "note": "its own record has a further note; the PAW file's error in its metal's a is large; perhaps not the lowest state", "HSE06": -10.6, "DD-PBE0": -10.3, "r²SCAN": -10.5, "PBEsol": -7.89}], "agreement": {"margin": 1.0, "all methods": {"on_each_member's_sign": {"agree": 2, "disagree": 0}, "on_each_pair's_order": {"agree": 0, "disagree": 0, "too_close_to_tell": 1}}, "DD-PBE0 against HSE06": {"on_each_member's_sign": {"agree": 2, "disagree": 0}, "on_each_pair's_order": {"agree": 0, "disagree": 0, "too_close_to_tell": 1}, "mean_difference": 0.35, "mean_absolute_difference_as_percent_of_the_mean_size": 3.3, "mean_absolute_difference_in_changes_between_members_as_percent_of_their_mean_size": null}, "r²SCAN against HSE06": {"on_each_member's_sign": {"agree": 2, "disagree": 0}, "on_each_pair's_order": {"agree": 0, "disagree": 0, "too_close_to_tell": 1}, "mean_difference": 0.35, "mean_absolute_difference_as_percent_of_the_mean_size": 3.3, "mean_absolute_difference_in_changes_between_members_as_percent_of_their_mean_size": null}, "PBEsol against HSE06": {"on_each_member's_sign": {"agree": 2, "disagree": 0}, "on_each_pair's_order": {"agree": 0, "disagree": 0, "too_close_to_tell": 1}, "mean_difference": 2.64, "mean_absolute_difference_as_percent_of_the_mean_size": 24.6, "mean_absolute_difference_in_changes_between_members_as_percent_of_their_mean_size": null}}}, {"quantity": "the principal hyperfine coupling of ¹⁷O, for the shell and along the axis where it's largest in HSE06, in MHz", "methods_and_checks": ["These are calculated by DFT in VASP, in HSE06, a dielectric-dependent PBE0, r²SCAN and PBEsol, all at HSE06's static structure, with no spin–orbit coupling. Even in the hybrids, a small isotropic part can be off by tens of per cent or more for that reason, as each record's tests on radicals show. Each cell has one k-point. For the same spin density a coupling goes as 1/S. Against measured couplings, HSE06's median error in size was 7% for nuclei other than transition-metal guests' own, which passed our check, and 39% for those, which missed it: d³ and d⁵ ions were too small, and the d⁷ and d⁸ ions of Co, Ni and Cu too large."], "members": [{"member": "La_Hf, S = 3/2", "note": "another state is close; its own record has a further note; perhaps not the lowest state", "HSE06": -82.0, "DD-PBE0": -78.9, "r²SCAN": -84.2, "PBEsol": -58.1}, {"member": "Ti_Hf, S = 1", "note": "its own record has a further note; the PAW file's error in its metal's a is large; perhaps not the lowest state", "HSE06": -150.0, "DD-PBE0": -147.0, "r²SCAN": -161.0, "PBEsol": -95.9}], "agreement": {"margin": 1.0, "all methods": {"on_each_member's_sign": {"agree": 2, "disagree": 0}, "on_each_pair's_order": {"agree": 1, "disagree": 0}}, "DD-PBE0 against HSE06": {"on_each_member's_sign": {"agree": 2, "disagree": 0}, "on_each_pair's_order": {"agree": 1, "disagree": 0}, "mean_difference": 3.05, "mean_absolute_difference_as_percent_of_the_mean_size": 2.6, "mean_absolute_difference_in_changes_between_members_as_percent_of_their_mean_size": 0.1}, "r²SCAN against HSE06": {"on_each_member's_sign": {"agree": 2, "disagree": 0}, "on_each_pair's_order": {"agree": 1, "disagree": 0}, "mean_difference": -6.6, "mean_absolute_difference_as_percent_of_the_mean_size": 5.7, "mean_absolute_difference_in_changes_between_members_as_percent_of_their_mean_size": 12.9}, "PBEsol against HSE06": {"on_each_member's_sign": {"agree": 2, "disagree": 0}, "on_each_pair's_order": {"agree": 1, "disagree": 0}, "mean_difference": 39.0, "mean_absolute_difference_as_percent_of_the_mean_size": 33.6, "mean_absolute_difference_in_changes_between_members_as_percent_of_their_mean_size": 44.4}}}]}